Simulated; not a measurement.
{"property": "ideal tensile strength", "host": "SrTiO3", "host_structure": "cubic perovskite", "load": "tension along [1 1 0]", "series": ["Ideal strengths of cubic perovskite SrTiO3", "The ideal strength of cubic perovskite crystals in tension along [1 1 0]"], "definition": "The crystal is stretched along [1 1 0], which is z, with its atoms and the other five stresses relaxed. The x axis is along [0 0 1]. The ideal strength is the first peak of the true stress against the engineering strain, along a path that keeps the cell's periodicity and the symmetry that the load leaves. It is an upper bound for a crystal with no defects, and real ones usually fail far below it.", "method": "r²SCAN, PBEsol and RPBE each relaxed the crystal and followed its own path, in VASP 6.6.1 (a patched build), in a cell of 5 atoms with 256 k-points and Gaussian smearing of 0.07 eV. All values are from plane waves to 600 eV and the PAW datasets Sr_sv_GW, Ti_sv_GW and O_GW_new. Stresses were corrected for the basis's Pulay stress. An optimiser of ours relaxed whatever the load's symmetry leaves free, until what was left should change the stress by about 1% or 0.02 GPa, though a point, even the peak, can be some 6% high where the crystal is about to give way. The highest point was then nudged, within that symmetry, and relaxed again more tightly. A fall of under 2% or 0.03 GPa isn't counted as a peak. The peak is the highest calculated point, so its strain can be off by half a step, and its stress can be about 2% low. HSE06 is a single point at r²SCAN's peak, on 54 k-points. Its stress is the slope of its energy along that path, with r²SCAN's change to the finer mesh added, so it only estimates its own peak. The runs had no spin. Gaps are those on the k-mesh. There is no spin–orbit coupling, zero-point motion or temperature.", "known_errors": "On the cases calculated so far, the main method missed its check against published measurements, most of them taken from abstracts or at second hand: the limit in tension should be at least the strength of the best whiskers, nanowires and sheets, and was 2.4 times that at the median of 31 axes. But it was over 10% below in 5, mostly fcc metals along [1 1 0], whose measurements are themselves doubtful. Over all, the order was right in 84% of the pairs whose measurements differ by over 30%. In a sample of cases, a finer k-mesh with less smearing moved most peaks by under 1%, but several metals' by up to 7%. Where a curve pauses, the mesh can also decide whether that pause counts as the first peak, and so change the value severalfold. Single points in a second code, our DFT code, on the same structures gave most peak stresses within 2%, and all over 1 GPa within 6%. Where PBEsol's peak was estimated in the same way as HSE06's, as a test, it missed that functional's own by 1% at the median, but by over 10% in a few cases.", "doubts": ["Some of these results are doubtful; see the notes after them."], "peak_stress_GPa": {"r2SCAN": 56.9, "PBEsol": 54.2, "RPBE": 46.0, "HSE06": 60.6}, "agreement": "The methods span 14.6 GPa, or 27% of their mean size.", "strain_at_the_peak_percent": {"r2SCAN": 40.0, "PBEsol": 42.5, "RPBE": 40.0}, "how_the_path_ends": {"r2SCAN, PBEsol and RPBE": "The stress passes through a smooth peak."}, "earlier_instability": "Whether a distortion that the path forbids sets in earlier wasn't tested.", "unstrained_crystal": {"space_group": "Pm-3m (221)", "conventional_cell_to_which_the_indices_refer": {"r2SCAN": {"a_ang": 3.906}, "PBEsol": {"a_ang": 3.892}, "RPBE": {"a_ang": 3.972}}, "structure_r2SCAN": {"cell_ang": [[0.0, 2.762, 2.762], [0.0, -2.762, 2.762], [3.906, 0.0, 0.0]], "atoms_ang": ["Sr 0.000 0.000 0.000", "Ti 1.953 0.000 2.762", "O 0.000 0.000 2.762", "O 1.953 -1.381 1.381", "O 1.953 1.381 1.381"]}}, "path_r2SCAN": {"columns": ["strain_percent", "stress_GPa", "energy_meV_per_atom", "volume_change_percent", "strain_along_x_percent", "strain_along_y_percent", "the_Sr–O_bond_that_stretches_most_ang", "gap_eV"], "rows": ["0.0 | 0.0 | 0.0 | 0.0 | 0.0 | 0.0 | 2.762 | 2.25", "1.0 | 2.97 | 1.1 | 0.5 | -0.2 | -0.2 | 2.79 | 2.21", "2.5 | 7.2 | 6.8 | 1.4 | -0.6 | -0.5 | 2.831 | 2.14", "5.0 | 13.8 | 26.1 | 2.8 | -1.1 | -1.0 | 2.9 | 2.04", "7.5 | 19.8 | 56.7 | 4.4 | -1.6 | -1.3 | 2.969 | 1.94", "10.0 | 25.3 | 97.3 | 6.0 | -2.1 | -1.6 | 3.038 | 1.84", "12.5 | 30.3 | 147.1 | 7.7 | -2.5 | -1.8 | 3.108 | 1.68", "15.0 | 34.8 | 205.0 | 9.6 | -2.9 | -1.9 | 3.177 | 1.51", "17.5 | 38.8 | 270.2 | 11.5 | -3.2 | -2.0 | 3.246 | 1.29", "20.0 | 42.4 | 341.9 | 13.5 | -3.5 | -2.0 | 3.315 | 1.07", "22.5 | 45.6 | 419.4 | 15.6 | -3.8 | -1.9 | 3.384 | 0.86", "25.0 | 48.4 | 502.1 | 17.8 | -4.0 | -1.8 | 3.453 | 0.66", "27.5 | 50.8 | 589.2 | 20.1 | -4.1 | -1.7 | 3.522 | 0.46", "30.0 | 52.8 | 680.1 | 22.4 | -4.4 | -1.5 | 3.591 | 0.27", "32.5 | 54.4 | 774.3 | 25.0 | -4.4 | -1.4 | 3.66 | 0.09", "35.0 | 55.7 | 871.1 | 27.3 | -4.6 | -1.2 | 3.729 | 0.0", "37.5 | 56.6 | 969.8 | 29.9 | -4.5 | -1.1 | 3.798 | 0.03", "40.0 | 56.9 | 1069.6 | 32.2 | -4.6 | -1.1 | 3.867 | 0.0", "42.5 | 56.7 | 1169.5 | 34.6 | -4.5 | -1.1 | 3.936 | 0.0", "45.0 | 56.6 | 1268.8 | 36.6 | -4.4 | -1.4 | 4.005 | 0.0", "47.5 | 56.1 | 1367.6 | 38.6 | -4.4 | -1.7 | 4.074 | 0.0", "50.0 | 55.1 | 1464.8 | 40.5 | -4.2 | -2.2 | 4.143 | 0.0"]}, "path_PBEsol_strain_percent_and_stress_GPa": "0.0 0.0; 1.0 2.84; 2.5 6.89; 5.0 13.2; 7.5 19.0; 10.0 24.3; 12.5 29.1; 15.0 33.5; 17.5 37.5; 20.0 41.0; 22.5 44.1; 25.0 46.8; 27.5 49.1; 30.0 50.9; 32.5 52.6; 35.0 53.4; 37.5 53.8; 40.0 54.0; 42.5 54.2; 45.0 53.7; 47.5 53.0", "path_RPBE_strain_percent_and_stress_GPa": "0.0 -0.01; 1.0 2.48; 2.5 6.05; 5.0 11.6; 7.5 16.6; 10.0 21.2; 12.5 25.3; 15.0 29.0; 17.5 32.4; 20.0 35.3; 22.5 37.9; 25.0 40.1; 27.5 42.0; 30.0 43.5; 32.5 44.6; 35.0 45.6; 37.5 45.9; 40.0 46.0; 42.5 45.9; 45.0 45.8; 47.5 45.1; 50.0 44.3", "at_the_highest_stress_r2SCAN": {"space_group": "Cmmm (65)", "stresses_xx_yy_zz_yz_xz_xy_GPa_tension_positive": [0.01, 0.03, 56.9, 0.0, 0.0, 0.0], "bonds_in_the_cell_with_their_lengths_unstrained_and_here_ang": ["2 Sr–O: 2.76 to 3.87", "4 Ti–O: 1.95 to 2.37", "8 Sr–O: 2.76 to 3.01", "2 Sr–O: 2.76 to 2.73", "2 Ti–O: 1.95 to 1.86"], "structure": {"cell_ang": [[0.0, 2.732, 3.867], [0.0, -2.732, 3.867], [3.728, 0.0, 0.0]], "atoms_ang": ["Sr 0.000 0.000 0.000", "Ti 1.864 0.000 3.867", "O 0.000 0.000 3.867", "O 1.864 -1.366 1.934", "O 1.864 1.366 1.934"]}}, "gaps_there_on_HSE06's_mesh_eV": {"HSE06": 0.19, "r2SCAN": 0.0}, "notes_on_the_results": {"doubts": ["In r²SCAN this structure is unstable, or nearly so, even with no load: its lowest phonon is 2.88i THz at Γ, and its stiffness's least eigenvalue 123 GPa. So the values are those of a crystal that may distort only as far as its cell and symmetry allow.", "At the highest stress, r²SCAN has a state with moments of up to 0.12 μB that is 0.5 meV an atom lower. On the same structure its stress is about 56.3 GPa, against 56.9 without spin."]}, "run_times": ["r²SCAN relaxation of the crystal, in VASP (5 atoms): 111 s on 16 vCPUs (AMD EPYC).", "r²SCAN relaxations along the path, in VASP (5 atoms): 818 s on 16 vCPUs (AMD EPYC).", "r²SCAN single point at the peak, and a trial of moments, in VASP (5 atoms): 123 s on 16 vCPUs (AMD EPYC).", "HSE06 single point at the peak, in VASP (5 atoms): 551 s on 32 vCPUs (AMD EPYC).", "r²SCAN single point at the peak, in VASP (5 atoms): 36 s on 16 vCPUs (AMD EPYC).", "r²SCAN phonons and stiffness of the unstrained crystal, in VASP (20 atoms): 211 s on 32 vCPUs (AMD EPYC).", "PBEsol relaxation of the crystal, in VASP (5 atoms): 20 s on 16 vCPUs (AMD EPYC).", "PBEsol relaxations along the path, in VASP (5 atoms): 459 s on 16 vCPUs (AMD EPYC).", "RPBE relaxation of the crystal, in VASP (5 atoms): 35 s on 16 vCPUs (AMD EPYC).", "RPBE relaxations along the path, in VASP (5 atoms): 555 s on 16 vCPUs (AMD EPYC)."]}